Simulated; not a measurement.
{"formula": "K3OAt", "space_group": "Pm-3m", "property": "effective masses", "method": {"name": "r²SCAN+rVV10 without spin–orbit coupling or phonons, as the bare bands' conductivity masses, averaged over each edge's carriers at 300 K", "program": "The DFT code and BoltzTraP2 26.3.1", "known_error": "In our tests against HSE06 with spin–orbit coupling, r²SCAN's mean masses were 8% off for the electrons of 12 semiconductors and 13% off for the holes of nine, which were mostly too light."}, "notes": ["The distance to the next band is the least at one k-point, among the states within 0.1 eV of the edge.", "Spin–orbit coupling on its heavy atoms can change the masses markedly.", "The remaining notes are on the crystal's structure and ground state.", "Nearly all the compounds of At from which the hull is built are copies of like elements' compounds, so a missing competing phase is likelier than usual.", "Spin–orbit coupling, left out unless a result names it, is strong in At. In our r²SCAN tests it raised four astatides' formation energies by 0.2 eV per At atom, lowered KAtF₄'s by as much, and narrowed the astatides' gaps by up to 0.9 eV.", "The gap in r²SCAN+rVV10 is typically 20 to 30% too narrow, by our tests."], "structure": {"cell": {"a": 5.301}, "sites": [["K", "3c", 0, 0.5, 0.5], ["O", "1b", 0.5, 0.5, 0.5], ["At", "1a", 0, 0, 0]], "relaxed_in": "r²SCAN+rVV10", "starting_structure": "a guess, made by putting other elements into another crystal's structure, with its cell estimated from like compounds, by learned potentials and a fit to DFT's volumes"}, "values": {"electron_mass_mₑ": 0.3, "electron_density_of_states_mass_mₑ": 0.29, "effective_density_of_conduction_states_at_300_K_per_cm3": 3.9e+18, "conduction_bottom_at": "Γ", "distance_to_the_next_conduction_band_eV": 1.09, "hole_mass_mₑ": 2.1, "hole_density_of_states_mass_mₑ": 5.3, "effective_density_of_valence_states_at_300_K_per_cm3": 3.1e+20, "valence_top_at": "Γ", "distance_to_the_next_valence_band_eV": 0.0}, "ground_state": {"method": "r²SCAN+rVV10", "program": "dft", "energy_above_hull_meV_per_atom": 0, "magnetic_order": "none"}, "notes_on_the_results": {"notes": ["Three bands meet at the valence top, to within 5 meV."]}, "run_times": {"this_property": ["r²SCAN+rVV10 single point with band energies, 3 runs (5 atoms, 54 k-points): from 6 s (bands at 11 k-points) to 12 s (bands at 116 k-points) on 4 vCPUs (AMD EPYC), summing to 25 s.", "r²SCAN+rVV10 single point with band energies, 3 runs (5 atoms, 54 k-points): from 5 s (bands at 239 k-points) to 7 s (bands at 320 k-points) on 16 vCPUs (AMD EPYC), summing to 18 s.", "BoltzTraP2, band interpolation and Boltzmann transport (5 atoms, 4 bands, 370 irreducible k-points): 19 s on 4 vCPUs (AMD EPYC).", "Together these used 7.7 vCPU-minutes."]}}